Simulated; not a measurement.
{"title": "Ordered monolayers of R–SO₃H (R = 1H,1H,2H,2H-perfluorodecyl) on bare rutile SnO₂(110)", "method": "Plane-wave PAW DFT in VASP 6.6.1, at 0 K with no vibrations. rev-vdW-DF2 relaxed the structures, and r²SCAN+rVV10, optB88-vdW and BEEF-vdW are single points on those. The three vdW-DFs use VASP's recommended PAW datasets at 500 eV, and r²SCAN+rVV10 harder ones at 600 eV. The single points have real-space projectors, a dipole correction and on a metal a finer mesh of k-points than the relaxations. Smearing is Gaussian, of 0.15 eV on a metal and otherwise 0.03, and energies are extrapolated to none. At each density, rigid molecules with extended chains were packed from random starts, the learned potential PET-MAD-S with D3 relaxed and varied the best of those, and DFT relaxed the lowest few. The free molecule is the lowest of up to four conformers, with its chain extended. A second search on the potential began from the lowest arrangements of the heads and their protons that it had found with ethyl tails.", "known_errors": "This kind of calculation missed our marks against measured monolayers, each of which was compared at its measured density, or else at the one with the lowest energy per molecule. For 33 layers the change of work function was off by 0.5 to 0.6 eV (69 to 87%, by the functional), mostly too negative, which is about as poor as guessing one value. Only 8 of those were measured from a clean face, and there rev-vdW-DF2 was off by 0.4 eV (56%). The tilts of 22 were off by 23° (109%), mostly too large. The thicknesses of 13 were off by 18%, and the densities of 18 by 19%, both mostly too small. The energies are unchecked. A second, harder search of 55 random layers found a packing over 0.1 eV lower for 3 of them, by up to 0.3 eV (16%). It moved their changes of work function, which depend strongly on the packing, by about 0.14 eV (12%) on average, and by up to 1.6 eV. Finer k-points moved 16 layers' energies by at most 0.02 eV (0.3% on average). The layer is a perfect crystal with at most three molecules in its cell, on a flat face. So small a cell can space the heads unevenly, which overstates a layer's crowding. A real layer has disordered chains, domains and pinholes, and may rebuild the face, as thiolates do on Cu, Ag and Au by binding adatoms. The search started from the stated form of the head, with acidic protons free to move, so another form may be lower. No barrier to forming the layer, or to its falling apart, was calculated. The energies leave out the entropy that a gas loses on binding, and any solvent, so they don't by themselves say which density forms. ", "face": {"name": "bare rutile SnO₂(110)", "made": "The slab was cut from the bulk crystal, with 4 trilayers, of which the lowest 2 are held. Its back is bare and relaxed. It keeps the lattice constants of r²SCAN+rVV10, and was relaxed again in each layer's own cell.", "caveat": "Binding on this face changes with the number of layers. On the bare slab, split water is bound about 0.1 eV (6%) more weakly than with five or six."}, "molecule": {"formula": "C₁₀H₅F₁₇O₃S", "smiles": "OS(=O)(=O)CCC(F)(F)C(F)(F)C(F)(F)C(F)(F)C(F)(F)C(F)(F)C(F)(F)C(F)(F)F", "R": "1H,1H,2H,2H-perfluorodecyl"}, "equation": "R–SO₃H → RSO₃* + H*", "notation": "* marks what is on the face, and a negative energy is downhill from the clean face and the gas. The H* is on one of the face's anions. A tilt is from the face's normal, and the thickness runs from the clean face's highest atom to each molecule's highest, both other than H, and is averaged over the cell's molecules. The change of work function is that of the vacuum level over the face, against that under the slab. It leaves out band bending.", "layers": [{"molecules_per_nm²": 3.11, "area_per_molecule_Å²": 32.2, "molecules_in_the_cell": 2, "k_points": "2×3", "energy_of_the_equation_per_molecule_eV": {"rev-vdW-DF2": -3.15, "r²SCAN+rVV10": -3.7, "optB88-vdW": -3.72, "BEEF-vdW": -2.99}, "energy_per_area_in_rev-vdW-DF2_eV_per_nm²": -9.8, "change_of_work_function_eV": {"rev-vdW-DF2": 0.08, "r²SCAN+rVV10": 0.07, "optB88-vdW": 0.09, "BEEF-vdW": 0.18}, "tilt_of_each_tail_degrees": [26, 36], "thickness_Å": 13.7, "gauche_bonds_within_the_cell's_tails": 0, "each_molecule's_bonds_to_the_face_Å": ["O–Sn 2.12", "O–Sn 2.14, O–Sn 2.17"], "packings_relaxed_with_the_potential": 476, "DFT's_other_packings_above_it_eV_per_molecule": [0.03, 0.28]}, {"molecules_per_nm²": 2.33, "area_per_molecule_Å²": 42.9, "molecules_in_the_cell": 1, "k_points": "3×3", "energy_of_the_equation_per_molecule_eV": {"rev-vdW-DF2": -3.63, "r²SCAN+rVV10": -4.25, "optB88-vdW": -4.25, "BEEF-vdW": -3.4}, "energy_per_area_in_rev-vdW-DF2_eV_per_nm²": -8.5, "change_of_work_function_eV": {"rev-vdW-DF2": -0.85, "r²SCAN+rVV10": -0.9, "optB88-vdW": -0.85, "BEEF-vdW": -0.79}, "tilt_of_each_tail_degrees": [56], "thickness_Å": 10.0, "gauche_bonds_within_the_cell's_tails": 0, "each_molecule's_bonds_to_the_face_Å": ["O–Sn 2.17, O–Sn 2.27"], "packings_relaxed_with_the_potential": 240, "DFT's_other_packings_above_it_eV_per_molecule": [0.03, 0.03]}, {"molecules_per_nm²": 1.86, "area_per_molecule_Å²": 53.7, "molecules_in_the_cell": 2, "k_points": "1×2", "energy_of_the_equation_per_molecule_eV": {"rev-vdW-DF2": -3.6, "r²SCAN+rVV10": -4.24, "optB88-vdW": -4.17, "BEEF-vdW": -3.33}, "energy_per_area_in_rev-vdW-DF2_eV_per_nm²": -6.7, "change_of_work_function_eV": {"rev-vdW-DF2": -0.76, "r²SCAN+rVV10": -0.8, "optB88-vdW": -0.76, "BEEF-vdW": -0.71}, "tilt_of_each_tail_degrees": [69, 61], "thickness_Å": 8.6, "gauche_bonds_within_the_cell's_tails": 0, "each_molecule's_bonds_to_the_face_Å": ["O–Sn 2.16, O–Sn 2.27", "O–Sn 2.18, O–Sn 2.24"], "packings_relaxed_with_the_potential": 474, "DFT's_other_packings_above_it_eV_per_molecule": [0.02, 0.04]}], "between_the_densities": {"molecules_per_nm²_with_the_lowest_energy_per_molecule": {"rev-vdW-DF2": 2.33, "r²SCAN+rVV10": 2.33, "optB88-vdW": 2.33, "BEEF-vdW": 2.33}, "one_density_is_within_0.05_eV_of_the_lowest_in_every_method": true, "energy_of_each_added_molecule_eV": {"from 1.86 to 2.33 per nm²": {"rev-vdW-DF2": -3.8, "r²SCAN+rVV10": -4.3, "optB88-vdW": -4.5, "BEEF-vdW": -3.7}, "from 2.33 to 3.11 per nm²": {"rev-vdW-DF2": -1.7, "r²SCAN+rVV10": -2.1, "optB88-vdW": -2.1, "BEEF-vdW": -1.7}}, "note": "An added molecule's energy is a small difference between two layers, which magnifies their errors several times."}, "structure_of_one_layer": {"molecules_per_nm²": 3.11, "cell_Å": [[7.864, 5.499, 0.0], [-3.845, 5.499, 0.0], [0.0, 0.0, 48.0]], "atoms_Å": ["O 5.94 8.25 1.00 held", "Sn 7.86 5.50 2.57 held", "Sn -0.61 3.67 2.16 held", "O 0.59 1.94 2.29 held", "O -1.82 5.39 2.29 held", "O 5.94 8.25 3.62 held", "O 7.86 5.50 4.56 held", "Sn 5.94 8.25 5.63 held", "Sn 1.31 0.92 5.90 held", "O -1.37 4.74 5.74 held", "O 0.14 2.59 5.75 held", "O 7.86 5.50 7.17 held", "O 5.93 8.26 7.77", "Sn 7.86 5.51 9.24", "Sn -0.61 3.67 9.10", "O 0.57 2.00 9.15", "O -1.79 5.35 9.18", "O 5.96 8.23 10.42", "O 4.00 11.07 11.26", "Sn 5.93 8.25 12.49", "Sn 1.25 0.90 12.72", "O -1.39 4.74 12.50", "O 0.11 2.64 12.64", "O 7.82 5.49 13.95", "O 0.70 4.58 1.00 held", "Sn 2.62 1.83 2.57 held", "Sn 2.01 5.50 2.16 held", "O 3.22 3.77 2.29 held", "O 0.80 7.23 2.29 held", "O 0.70 4.58 3.62 held", "O 2.62 1.83 4.56 held", "Sn 0.70 4.58 5.63 held", "Sn 3.93 2.75 5.90 held", "O 1.25 6.58 5.74 held", "O 2.76 4.42 5.75 held", "O 2.62 1.83 7.17 held", "O 0.69 4.59 7.77", "Sn 2.61 1.83 9.27", "Sn 2.00 5.50 9.09", "O 3.18 3.81 9.20", "O 0.82 7.19 9.23", "O 0.71 4.58 10.47", "O -1.27 7.34 11.35", "Sn 0.66 4.62 12.55", "Sn 3.90 2.77 12.63", "O 1.27 6.60 12.62", "O 2.74 4.48 12.73", "O 2.63 1.85 14.00", "O 3.32 6.41 1.00 held", "Sn 5.24 3.67 2.57 held", "Sn 4.63 7.33 2.16 held", "O 5.84 5.60 2.29 held", "O 3.42 9.06 2.29 held", "O 3.32 6.41 3.62 held", "O 5.24 3.67 4.56 held", "Sn 3.32 6.42 5.63 held", "Sn 6.55 4.58 5.90 held", "O 3.87 8.41 5.74 held", "O 5.38 6.25 5.75 held", "O 5.24 3.67 7.17 held", "O 3.30 6.42 7.77", "Sn 5.23 3.67 9.26", "Sn 4.62 7.34 9.08", "O 5.79 5.65 9.16", "O 3.44 9.02 9.20", "O 3.31 6.39 10.42", "O 1.36 9.21 11.34", "Sn 3.32 6.44 12.48", "Sn 6.60 4.63 12.63", "O 3.87 8.42 12.40", "O 5.35 6.26 12.49", "O 5.23 3.68 14.00", "O 0.30 4.70 14.63", "S 1.03 4.60 15.96", "O 2.04 3.53 15.91", "O 1.50 5.88 16.43", "C -0.27 4.05 17.07", "C 0.36 3.76 18.42", "C -0.64 3.27 19.46", "F -1.44 4.30 19.90", "F -1.48 2.31 18.91", "C 0.10 2.63 20.67", "F 0.66 1.46 20.23", "F 1.10 3.48 21.04", "C -0.76 2.32 21.95", "F -0.99 3.49 22.61", "F -1.97 1.81 21.56", "C -0.06 1.31 22.92", "F 1.27 1.62 22.99", "F -0.18 0.06 22.39", "C -0.65 1.30 24.37", "F -2.01 1.40 24.29", "F -0.16 2.38 25.04", "C -0.29 0.00 25.17", "F -1.10 -1.01 24.75", "F 1.01 -0.34 24.91", "C -0.46 0.16 26.72", "F -1.59 0.88 26.99", "F 0.62 0.83 27.22", "C -0.57 -1.20 27.48", "F -1.76 -1.78 27.26", "F 0.42 -2.04 27.10", "F -0.45 -0.97 28.81", "H -1.02 4.85 17.10", "H -0.72 3.16 16.60", "H 1.14 2.98 18.31", "H 0.84 4.66 18.83", "O 4.01 8.43 16.35", "S 4.59 7.48 15.45", "O 3.54 6.78 14.61", "O 5.69 8.08 14.61", "C 5.42 6.17 16.34", "C 4.58 5.65 17.50", "C 5.27 4.45 18.12", "F 5.17 3.35 17.29", "F 6.61 4.71 18.32", "C 4.67 4.06 19.50", "F 4.95 5.07 20.37", "F 3.30 3.98 19.36", "C 5.17 2.69 20.10", "F 4.40 1.68 19.59", "F 6.47 2.47 19.74", "C 5.08 2.66 21.67", "F 3.88 3.18 22.05", "F 6.09 3.43 22.16", "C 5.21 1.22 22.29", "F 6.16 0.53 21.60", "F 4.01 0.58 22.16", "C 5.62 1.25 23.80", "F 6.96 1.53 23.88", "F 4.92 2.23 24.44", "C 5.35 -0.10 24.55", "F 5.65 -1.15 23.72", "F 4.03 -0.16 24.88", "C 6.19 -0.30 25.86", "F 7.49 -0.53 25.57", "F 6.09 0.79 26.65", "F 5.70 -1.37 26.53", "H 5.65 5.40 15.59", "H 6.37 6.61 16.69", "H 4.45 6.43 18.26", "H 3.58 5.34 17.16", "H 5.60 3.11 14.72", "H 2.33 2.44 14.77"]}, "run_times": ["rev-vdW-DF2 relaxation of a molecule in VASP, with the learned potential PET-MAD-S choosing the steps, 3 runs (36 atoms): 554 to 1,291 s each on 32 vCPUs (AMD EPYC).", "single points of a molecule in VASP, in rev-vdW-DF2, optB88-vdW, BEEF-vdW (36 atoms): 1,272 s on 32 vCPUs (AMD EPYC).", "single points of a molecule in VASP, in r²SCAN+rVV10 (36 atoms): 409 s on 32 vCPUs (Intel Xeon).", "search over packings with the learned potential PET-MAD-S and D3, 12 runs (96 to 192 atoms): 797 to 2,571 s each on 32 vCPUs (AMD EPYC, Intel Xeon).", "rev-vdW-DF2 relaxation in VASP, with the learned potential PET-MAD-S choosing the steps, 15 runs (72 to 192 atoms): 701 to 3,214 s each on 32 vCPUs (AMD EPYC, Intel Xeon).", "single points in VASP, in rev-vdW-DF2, optB88-vdW, BEEF-vdW, 5 runs (72 to 192 atoms): 1,254 to 2,819 s each on 32 vCPUs (AMD EPYC, Intel Xeon).", "single points in VASP, in r²SCAN+rVV10, 6 runs (48 to 192 atoms): 1,776 to 8,490 s each on 32 vCPUs (AMD EPYC, Intel Xeon).", "single points in VASP, in rev-vdW-DF2, with spin, 3 runs (84 to 192 atoms): 817 to 2,843 s each on 32 vCPUs (AMD EPYC, Intel Xeon).", "search over packings with the learned potential PET-MAD-S and D3, 6 runs (60 to 84 atoms): 226 to 788 s each on 16 vCPUs (AMD EPYC, Intel Xeon).", "rev-vdW-DF2 relaxation in VASP, with the learned potential PET-MAD-S choosing the steps, 3 runs (48 atoms): 742 to 896 s each on 16 vCPUs (AMD EPYC).", "single points in VASP, in rev-vdW-DF2, optB88-vdW, BEEF-vdW (48 atoms): 2,372 s on 16 vCPUs (AMD EPYC)."]}